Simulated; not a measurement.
{"formula": "FrGdTe4", "space_group": "P4/nbm", "property": "magnetic ground state among collinear orders", "method": {"name": "r²SCAN+rVV10", "program": "dft", "known_error": "On compounds whose moments are Gd's in our tests, it told rightly whether a magnet has a net moment or is an antiferromagnet in 74 of 88, and gave a net moment to 14 of the 68 antiferromagnets."}, "notes": ["The moments are spins alone, and a site's is that within a sphere whose radius is about 0.4 of its atom's shortest bond.", "The values with spin–orbit coupling rest on a further run, with no atom moved and the spins started along c. All the others leave it out.", "Nearly all the compounds of Fr from which the hull is built are copies of like elements' compounds, so a missing competing phase is likelier than usual."], "caution": "Some of these results are doubtful; see the notes after them.", "values": {"magnetic_order": "antiferromagnetic", "kind_of_order_is_decided_in_this_method": true, "net_moment_μB_per_formula_unit": 0.0, "site_moments_μB": {"Gd": [7.07, -7.07]}, "with_spin_orbit": {"sizes_of_spin_moments_μB": {"Gd": 7.04}}, "without_it_on_the_same_k_points": {"sizes_of_spin_moments_μB": {"Gd": 7.07}}, "list_of_orders": [{"order": "the ground state's order (spins opposed in half of the Gd–Gd pairs at 4.87 Å, all at 6.88 Å and none at 9.60 Å)", "energy_meV_per_magnetic_atom": -3.0}, {"order": "spins opposed in half of the Gd–Gd pairs at 4.87 Å, all at 6.88 Å and all at 9.60 Å", "energy_meV_per_magnetic_atom": -3.0}, {"order": "spins opposed in all of the Gd–Gd pairs at 4.87 Å, none at 6.88 Å and all at 9.60 Å", "energy_meV_per_magnetic_atom": -2.3}, {"order": "spins opposed in all of the Gd–Gd pairs at 4.87 Å, none at 6.88 Å and none at 9.60 Å", "energy_meV_per_magnetic_atom": -2.2}, {"order": "parallel spins", "energy_meV_per_magnetic_atom": 0}]}, "structure": {"origin_choice": 2, "cell": {"a": 6.884, "c": 9.603}, "sites": [["Fr", "2a", 0.25, 0.25, 0], ["Gd", "2b", 0.25, 0.25, 0.5], ["Te", "8m", 0.1062, 0.8938, 0.3087]], "relaxed_in": "r²SCAN+rVV10", "starting_structure": "a guess, made by putting other elements into another crystal's structure, with its cell estimated from like compounds, by learned potentials and a fit to DFT's volumes"}, "ground_state": {"method": "r²SCAN+rVV10", "program": "dft", "energy_above_hull_meV_per_atom": 0}, "notes_on_the_results": {"notes": ["By their coarse meshes of k-points, the list's energies can be several meV off.", "Spins are opposed in half of the Gd–Gd pairs at 4.87 Å and in all at 6.88 Å. The spins form alternating (110) layers, 4.9 Å apart.", "This is the lowest state found from eight collinear starts. The list's distances and energies, per Gd, are from rougher runs with fewer k-points, on the structure relaxed from parallel spins. With the full k-points, and relaxed only where that promised a gain, this state lies 2.9 meV per Gd below parallel spins. Relaxing this order promised next to no gain, so its structure is the one to which the parallel start relaxed. The list leaves out further states, from −1.9 up.", "In r²SCAN+rVV10, a gap as narrow as this crystal's is often half the real one, or less."]}}